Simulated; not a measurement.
{"formula": "NH4ReCl6", "space_group": "C2/c", "property": "orbital make-up of the electronic states", "method": {"name": "r²SCAN+rVV10, with Löwdin's projections of the states", "program": "our DFT code", "known_error": "In our tests on 61 crystals, our DFT code and VASP agreed within 0.05 eV on a centre and 1 point on a share nine times in ten, but another choice of orbitals often changes a share by 10 to 60% of itself, and typically moves a centre by 0.1 eV, or by 0.3 for an early metal's d and 0.7 for a metal's p."}, "notes": ["Our DFT code projects the states on free atoms' orbitals, made orthogonal by Löwdin's method, and our own script averages over energy, so counts and shares are approximate.", "A shell's centre is the mean energy of the middle 80% of its filled states, over all its element's atoms, and its marks are the means around their 10% and 90% points. Its count includes its share of the bonds, so a formally empty shell has one too.", "What a shell has below the lowest energy that is counted, as in the 2s bands of N, O and F, is left out, so its count can be short.", "Energies are from the Fermi level, and states are counted down to −12 eV. A shell may have gaps between its marks, so its centre is a mean and needn't be a level. Weight in a distant band can pull a mark far out, and the centre too.", "Densities of states are of both spins, and are converged to about 5%, except beside narrow peaks and in dips. Those at the Fermi level are averaged over about 0.1 eV, so beside a steep edge they take in its tail.", "The rest of the states lies in shells that aren't named, such as most elements' outer s, or in no orbital, as between the atoms. Most metals' empty p shells aren't projected on, so their neighbours' counts and shares take in part of that weight.", "These states are calculated without spin–orbit coupling, which would split Re 5d.", "The remaining notes are on the crystal's structure and ground state.", "Without a U, r²SCAN+rVV10 can turn an insulating oxide or halide with moments into a metal.", "The magnetic orders were compared without spin–orbit coupling, which is strong on Re, and can change which is lowest.", "r²SCAN+rVV10 can give a metal moments that are too large, or that the real one lacks, and can choose the wrong order."], "caution": "The crystal's structure or ground state is in some doubt; see the notes after the results.", "structure": {"cell": {"a": 11.512, "b": 6.062, "c": 11.769, "beta": 100.63}, "sites": [["N", "4e", 0, 0.1007, 0.25], ["H", "8f", 0.0278, -0.0029, 0.8207], ["H", "8f", 0.0688, 0.1978, 0.2348], ["Re", "4c", 0.25, 0.25, 0], ["Cl", "8f", 0.0775, 0.397, 0.8958], ["Cl", "8f", 0.1475, 0.0635, 0.5348], ["Cl", "8f", 0.21, 0.4134, 0.1677]], "relaxed_in": "r²SCAN+rVV10", "starting_structure": "a guess, made by putting other elements into another crystal's structure, and relaxing or resizing it with learned potentials"}, "values": {"filled_shells": {"N 2p": {"electrons_per_atom": 4.2, "centre_eV": -8.62, "lower_mark_eV": -8.7, "upper_mark_eV": -8.2}, "H 1s": {"electrons_per_atom": 0.4, "centre_eV": -8.62, "lower_mark_eV": -8.7, "upper_mark_eV": -8.0}, "Re 5d": {"electrons_per_atom": 4.8, "centre_eV": -3.85, "lower_mark_eV": -5.3, "upper_mark_eV": -0.2}, "Cl 3p": {"electrons_per_atom": 5.3, "centre_eV": -2.84, "lower_mark_eV": -5.1, "upper_mark_eV": -1.4}}, "states_at_the_fermi_level_per_eV_per_atom": 0.32, "mean_states_per_eV_per_atom_in_ranges_from_the_fermi_level": {"−1.5 to 0 eV": 0.32, "−0.3 to 0 eV": 0.38, "0 to 0.3 eV": 0.27, "0 to 1.5 eV": 0.17}, "shares_at_the_fermi_level_percent": {"Re 5d": 50, "Cl 3p": 49, "the rest": 1}, "states_at_the_fermi_level_per_eV_per_atom_of_its_element": {"N 2p": 0.008, "H 1s": 0.002, "Re 5d": 1.89, "Cl 3p": 0.31}}, "ground_state": {"method": "r²SCAN+rVV10", "program": "our DFT code", "energy_above_hull_meV_per_atom": 1, "magnetic_order": "ferromagnetic", "kind_of_order_is_decided_in_this_method": false}, "notes_on_the_results": {"notes": ["Within 1.5 eV of the Fermi level the density of states, per eV and atom and averaged over about 0.1 eV, is highest (1.24) at the lower end of that range. Unaveraged, it is under 0.002, as in a gap or a very light band, from about +0.38 to +1.03 eV.", "The remaining notes are on the crystal's structure and ground state.", "The magnetic order is undecided, since the lowest states are too close to rank with confidence.", "The ground state's Fermi level lies about 0.3 eV below a gap of about 0.7 eV, with 2 holes between them for every 24 atoms."]}, "run_times": {"this_property": ["Our DFT code, r²SCAN+rVV10 single point with density of states (24 atoms, 147 k-points, 864-point k-mesh for the density of states, spin-polarised): 2.2 min on 16 vCPUs (Intel Xeon)."]}}